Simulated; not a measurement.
{"property": "local vibrational modes of a defect", "host": "silicon", "formula": "Si", "defect": "Al on a site of Si", "symbol": "Al_Si", "charge": "-1", "space_group_of_the_host": "Fd-3m", "series": ["Local modes of an atom on a site of Si in silicon", "Local modes of Al_Si in silicon, by charge", "Local modes of Al_Si(-1) across hosts"], "method": "Every value is calculated by DFT, and not measured, in the plane-wave PAW program VASP 6.6.1, and is in the meta-GGA r²SCAN unless it's under another method's name. The cell has 216 sites, on the lattice of r²SCAN in our DFT code, with one mean-value k-point, a cutoff of 500 eV and the PAW files Al and Si. Its charge has a uniform background, and its forces no correction for that. Each run began with a rough one in PBEsol, from neutral atoms, whose mismatch in charge can set off a BRMIX warning there. The form and spin that it starts from were the lowest at this charge in HSE06, in a search of many sites, shapes and spins in our DFT code, on an earlier build, in which this charge is stable for some Fermi levels. That leaves out states whose carrier spreads into the host's bands. Such a search misses a lower form in about 4% of cases. r²SCAN relaxed that start, and moved the light atom (Al#1) by ±0.02 Å along three axes. The other force constants began as the perfect supercell's in r²SCAN, with guessed springs for new bonds. Those that a local mode needs were then calculated, by further moves along it, until at least 95% of it lay along calculated moves. That analysis is by our own code. To compare methods, r²SCAN, the screened hybrid HSE06 and the GGAs PBEsol and RPBE were each set to relax the defect in a cell of 64 sites with one k-point, and to move one light atom there along its stiffest axis. All keep that one lattice. Each method's own would change its values. There is no dispersion term, spin–orbit coupling, temperature or zero-point expansion of the lattice.", "lab_check": "For modes of heavier atoms, r²SCAN passed a check against 45 measured lines in semiconductors, with none in an oxide. It found no mode for one. Its harmonic values of the rest were 2.0% off on average and 9% at worst, and its changes between defects in one host were 8% off, with the right sign in 269 of the 270 that were over 3%. HSE06 was about 2% off, and PBEsol and RPBE 3 to 4% too low. Over both H and heavier atoms, 45 isotope shifts were 4.6% off. Most of the measured lines were read in abstracts, reviews and tables, and no mode in a gap of the host's bands was among them.", "known_error": "In four defects in silicon, a 2×2×2 k-mesh changed the local modes in this cell by at most 1.3%. But it changed the two of H beside Pt by 6% and 25%, and H beside Ag didn't converge on it, so a defect with a deep level and a soft bond can be much further off. Harder PAW files at 950 eV changed 115 defects' modes by 0.5% on average and 7% at most. Moving every atom changed three defects' by at most 0.2%. A mode near a band's edge can count as local in one cell and not in another, and one can be missed if it's weakly localised, above all in a gap, or if it lies mostly on a displaced neighbour. Under 1,000 cm⁻¹ HSE06's values, which come from its forces, are now and then rough. ", "definitions": "A local mode here lies outside the perfect crystal's phonon bands (over 1% above their top, or in a gap and 2.5% clear of them), and has at least 30% of its kinetic energy on the light atoms and their neighbours. The defect's other atoms may have modes of their own, which are given apart, and only where they were calculated and lie over 2% above the bands. The point group is that of the atoms within about 3 Å of the defect, to 0.05 Å. Modes that it makes degenerate are given as one, at their mean, since the cell's shape and its k-points can split them, and can lower the point group too. Wavenumbers are harmonic unless they're called anharmonic, and are for each element's commonest isotope. Whether a mode shows in infrared absorption or Raman scattering isn't calculated. A light atom's force constants and own wavenumbers are with every other atom held, along its three principal axes, and aren't lines of a spectrum. Its quartiles are those of the wavenumbers among which its kinetic energy along that axis is shared once all atoms move. Inside the host's bands these are rough, since they rest mostly on the perfect crystal's force constants, and are no sharp lines. A small v is a vacancy.", "structure_in_r²SCAN": {"shape": "One Al lies on a 4-fold site of Si, with 4 Si at 2.41 to 2.42 Å.", "point_group": "Td", "atoms_Å": {"Al#1": "0.000 0.000 0.000", "Si#2": "1.392 1.392 1.399", "Si#3": "-1.399 1.392 -1.391", "Si#4": "1.392 -1.399 -1.391", "Si#5": "-1.396 -1.395 1.396"}, "largest_force_left_eV/Å": 0.004}, "electrons_in_r²SCAN": {"net_spin_μB": 0, "least_gap_within_one_spin_at_the_k_point_eV": 1.06, "energies_of_other_net_spins_above_it_unrelaxed_with_64_sites_and_one_k_point_eV": {"2 μB": 1.2}}, "top_of_the_host's_phonon_bands_in_r²SCAN": "519 cm⁻¹, from the force constants of a perfect cell of 216 sites.", "local_modes": "In r²SCAN none was found about Al#1, whose motion is shared among the host's own modes, or only weakly localised.", "light_atoms_in_r²SCAN": [{"atom": "Al#1", "neighbours_Å": {"Si#2": 2.415, "Si#4": 2.415, "Si#3": 2.415, "Si#5": 2.417}, "principal_axes": [{"axis": "0.24 0.57 0.78", "force_constant_eV/Å²": 11.8, "own_wavenumber_cm⁻¹": 345, "quartiles_cm⁻¹": [160, 340, 460]}, {"axis": "0.79 -0.58 0.18", "force_constant_eV/Å²": 11.8, "own_wavenumber_cm⁻¹": 345, "quartiles_cm⁻¹": [160, 340, 460]}, {"axis": "0.56 0.58 -0.59", "force_constant_eV/Å²": 11.5, "own_wavenumber_cm⁻¹": 341, "quartiles_cm⁻¹": [160, 330, 460]}]}], "own_wavenumber_of_Al#1_along_its_stiffest_axis": {"by_method_with_64_sites_and_one_k_point_cm⁻¹": {"r²SCAN": 352, "HSE06": 352, "PBEsol": 342, "RPBE": 348}, "methods'_range_as_%_of_their_mean": 3.0}, "bonds_by_method_with_64_sites_and_one_k_point_Å": {"mean from Al#1 to Si#2, Si#4, Si#3 and Si#5": {"r²SCAN": 2.41, "HSE06": 2.411, "PBEsol": 2.411, "RPBE": 2.409}}, "host_crystal": {"primitive_cell_Å": ["0.0000 2.7221 -2.7221", "-2.7221 -2.7221 0.0000", "0.0000 2.7221 2.7221"], "supercell_matrices": {"216 sites": [[-3, -6, -3], [-3, 0, 3], [-3, 0, -3]], "64 sites": [[-2, -4, -2], [-2, 0, 2], [-2, 0, -2]]}}, "run_times": ["r²SCAN relaxation, force constants and local modes, in VASP, in the main cell (216 atoms): 2,528 s on 32 vCPUs (AMD EPYC).", "r²SCAN relaxation and displacements, in VASP, in the small cell (64 atoms): 193 s on 16 vCPUs (AMD EPYC).", "HSE06 relaxation and displacements, in VASP, in the small cell (64 atoms): 253 s on 16 vCPUs (AMD EPYC).", "PBEsol relaxation and displacements, in VASP, in the small cell (64 atoms): 66 s on 16 vCPUs (AMD EPYC).", "RPBE relaxation and displacements, in VASP, in the small cell (64 atoms): 73 s on 16 vCPUs (AMD EPYC).", "r²SCAN single point at another spin, in VASP, in the small cell (64 atoms): 58 s on 16 vCPUs (AMD EPYC)."]}